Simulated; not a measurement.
{"formula": "Mn4As6S3", "space_group": "R3m", "property": "Bader charges", "method": {"name": "r²SCAN, with Bader's analysis of the density", "program": "our DFT code", "known_error": "In our tests on over 100 crystals, our DFT code's and VASP's mean charges of an element differed by 0.01 e in the median, and by about 0.3 e at most, in perchlorates, where our DFT code's match a calculation with all the electrons."}, "notes": ["Sites are numbered by element in the order of the structure's list, and are given only where an element's atoms differ by 0.05 e or more.", "A Bader charge is not an oxidation state: in a salt it's usually smaller, and in an alloy it also counts how the atoms share the space.", "Our own script averages the atoms' charges, and gives any maximum of the density on a bond between two like atoms of a non-metal or metalloid to those atoms.", "Electrons between the atoms, as in an electride, count as an atom's unless the density has a maximum there.", "The remaining notes are on the crystal's structure and ground state.", "r²SCAN can give a metal moments that are too large, or that the real one lacks, and can choose the wrong order."], "values": {"mean_charges_e": {"Mn": 0.99, "As": -0.25, "S": -0.81}, "charges_of_unlike_sites_e": {"Mn1": 1.05, "Mn2": 0.97, "As1": -0.3, "As2": 0.04, "As3": -0.36, "As4": -0.3}, "mean_basin_volumes_Å3": {"Mn": 10.5, "As": 23.3, "S": 24.7}}, "structure": {"cell": {"a": 7.129, "c": 17.41}, "sites": [["Mn", "3a", 0, 0, 0], ["Mn", "9b", 0.1503, 0.8497, 0.8652], ["As", "3a", 0, 0, 0.2677], ["As", "3a", 0, 0, 0.4055], ["As", "3a", 0, 0, 0.7731], ["As", "9b", 0.1356, 0.8644, 0.1106], ["S", "9b", 0.1694, 0.8306, 0.6022]], "relaxed_in": "r²SCAN", "starting_structure": "a guess, made by putting other elements into another crystal's structure, and relaxing or resizing it with learned potentials"}, "ground_state": {"method": "r²SCAN", "program": "our DFT code", "energy_above_hull_meV_per_atom": 208, "magnetic_order": "antiferromagnetic"}, "run_times": {"this_property": ["Our DFT code, r²SCAN single point with Bader charges (26 atoms, 242 k-points, spin-polarised): 1.9 min on 16 vCPUs (AMD EPYC)."]}}